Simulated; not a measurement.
{"reaction": "TiI4 + Al(CH3)2Cl → TiClI3 + Al(CH3)2I", "what": "Exchange of ligands in the gas: I on Ti changes places with Cl on the Al of Al(CH3)2Cl.", "about": "One reaction of two uncharged molecules in the gas. The first is a precursor for atomic layer or chemical vapour deposition, a fragment of one or the product of its earlier exchanges, and the other a co-reactant, etchant, by-product or radical that it may meet. Such reactions run where doses overlap, and are only analogues of those on a surface. The reaction was listed by rule, so the same pair may react faster in another way, and its molecules may never have been made. Each is taken as a monomer, though some, such as BH3 and many of Al's, dimerise. Formulas show which atoms are joined, and no multiple bonds.", "method": {"program": "PySCF 2.15.1, in Gaussian basis sets with density fitting. Elements beyond Kr have scalar-relativistic core potentials, and lighter ones no relativity.", "search": "The learned potential OrbMol-v2 searched each molecule's shapes, conformers and spins. It sought the path from random guesses with the bonds half made, and by drawing the free molecules together, and followed each saddle down on both sides. Isomers of one complex are taken to interconvert freely.", "structures": "The lowest few forms of each molecule and the lowest path's saddles were relaxed in ωB97X-D3(BJ), in def2-TZVP with def2-SVP on C and H. So were that path's intermediates, and the reactants' complex and the deepest one where the potential binds them by over 34 kJ/mol, in one whole spin. That functional also gave the harmonic vibrations (by finite differences), the dipoles, the Mayer bond orders and the Hirshfeld charges, whose free atoms are spherical, spin-restricted Hartree–Fock ones.", "energies": "Single points on those structures in def2-TZVPD, with no counterpoise correction. ωB97M-V is the main method, and each molecule has the spin that is lowest in it. Open shells are unrestricted, and so is a singlet saddle, pair's complex or molecule with a partly filled d shell, where ωB97X-D3(BJ) finds that lower. Those states were tested for stability only in that functional, from which the others start. The d⁰ molecules of Cr, Ru and Os were tested too, unless a doubt says otherwise, but are taken as open shells only where all four functionals prefer that by 8 kJ/mol or more, since exact exchange favours it. Other singlet molecules are restricted and untested. r²SCAN has no exact exchange, and usually puts barriers too low. Spin–orbit coupling is left out, but for the levels of free O, OH and halogen atoms, which are from separate first-order PBE0 runs in our DFT code.", "CCSD(T)": "On restricted Hartree–Fock orbitals with a frozen core, in def2-TZVPP, plus MP2's change on going to def2-QZVPP. It isn't extrapolated to a complete basis. Transition metals' outer s and p shells, and the d shells of Ga to Br and In to I, are correlated in these valence bases with no counterpoise correction, which overbinds their saddles and complexes (by up to 26 kJ/mol, or 39%, in a few tests in MP2).", "thermal_terms": "Ideal gases at 1 bar, of rigid rotors with unscaled harmonic vibrations, each in one conformer. The entropy of modes under about 100 cm⁻¹ is damped by Grimme's formula. All the methods share these terms.", "rates": "Transition-state theory from the free reactants over each saddle, with Eckart's tunnelling. That is in series with their meeting, as hard spheres 5 Å across, and with the products' parting, by detailed balance with such a meeting (or for a single product, with its falling apart at kT/h). They're forward rates, in the limit of high pressure, with any complex in a steady state. An error of 10 kJ/mol changes one eightfold at 300 °C. The shared entropies' error can be tenfold too, and isn't in the spread."}, "known_errors": ["Against measurements on small molecules, ωB97M-V missed three of our five marks. Its reaction enthalpies are off by 7 kJ/mol on average (8%) in 27 cases with no transition metal, which passed, and by 20 (24%) in 14 with one, which missed. Its 16 rates of abstraction are off threefold on average, which passed. Its 12 other rates are off twentyfold, and their changes between like cases by 106%, which missed. The worst are its only two of transition metals: Ti(NMe2)4 with NH3 is ten million times too slow, for no known reason, and Fe(CO)4 with H2, which changes spin, 20,000 times too fast. Its 20 activation energies are off by 7 kJ/mol (42%), which missed. In that order CCSD(T), which lacks that Ti case, is off by 6%, 16%, elevenfold, eightfold and 21%. Four more cases have no calculated rate. Nearly all the rates are of silanes and germanes, and none is of Mo, W, Ru, Rh or Ir, nor of an exchange between centres, a silylation, an addition to an oxo or a transfer of O.", "In 47 random cases with a rate, most of them small, a separate search from other random starts gave one over ten times higher in 1 (2%), by 300,000 times, and over ten times lower in 2.", "DFT refines only the potential's lowest saddle for a stage, unless that fails. "], "molecules": {"TiI4": {"spin": "singlet", "reacting_bonds": ["Ti–I 2.49 Å, order 1.33"], "dipole_D": 0.0, "symmetry_number": 12}, "Al(CH3)2Cl": {"spin": "singlet", "reacting_bonds": ["Al–Cl 2.11 Å, order 1.14"], "charges_e": ["Al +0.58"], "dipole_D": 2.18, "symmetry_number": 2}, "TiClI3": {"spin": "singlet", "reacting_bonds": ["Ti–Cl 2.15 Å, order 1.23"], "dipole_D": 0.54, "symmetry_number": 3}, "Al(CH3)2I": {"spin": "singlet", "reacting_bonds": ["Al–I 2.47 Å, order 1.13"], "charges_e": ["Al +0.53"], "dipole_D": 2.25, "symmetry_number": 2}}, "reaction_enthalpy_at_298_K_kJ_mol": {"ωB97M-V": 0.6, "PBE0-D3(BJ)": 2.6, "r²SCAN-D4": 3.0, "CCSD(T)": 9.3, "range": "8.7 kJ/mol, of values near zero", "signs": "too near zero to tell"}, "of_which_zero_point_kJ_mol": 0.3, "reaction_entropy_at_298_K_J_mol_K": 17.4, "ωB97M-V_reaction_free_energy_at_1_bar_kJ_mol": {"100 °C": -6.1, "200 °C": -8.2, "300 °C": -10.4, "400 °C": -12.5}, "paths": [{"whole_spin": "singlet", "tries": 64, "path": "The lowest found. A lower one may exist.", "stages": [{"no_barrier": "On the potential the free reactants can fall together into an intermediate with both the old and the new bonds with no barrier. ωB97X-D3(BJ) single points at 21 places on that approach, from +4 to -80 kJ/mol over those molecules in their lowest spins, show none over 4 kJ/mol, though one between two of them wouldn't show, and that functional and basis tend to bind more than ωB97M-V does."}, {"no_barrier": "On the potential the free products can fall together into an intermediate with both the old and the new bonds with no barrier. ωB97X-D3(BJ) single points at 24 places on that approach, from +4 to -89 kJ/mol over those molecules in their lowest spins, show none over 4 kJ/mol, though one between two of them wouldn't show, and that functional and basis tend to bind more than ωB97M-V does."}], "lowest_complexes_found": [{"what": "an intermediate with both the old and the new bonds", "enthalpy_over_the_free_reactants_at_298_K_kJ_mol": {"ωB97M-V": -40.8, "PBE0-D3(BJ)": -49.1, "r²SCAN-D4": -33.6, "range": "15.5 kJ/mol, 38% of their mean size", "signs": "agree"}, "entropy_at_298_K_J_mol_K": -161.9, "parting": ["Ti–I 2.71 Å, order 0.82", "Al–Cl 2.27 Å, order 0.64"], "forming": ["Ti–Cl 2.48 Å, order 0.61", "Al–I 2.65 Å, order 0.55"], "charge_on_the_first_reactants_atoms_e": 0.05}]}], "rates": {"no_saddle": "The methods enter only by the reaction's free energy, so their agreement says nothing of the rate's error.", "°C": [100, 200, 300, 400], "log10_rate_constant_cm3_per_molecule_and_s": {"ωB97M-V": [-9.7, -9.6, -9.6, -9.5], "PBE0-D3(BJ)": [-9.7, -9.7, -9.6, -9.6], "r²SCAN-D4": [-9.7, -9.7, -9.6, -9.6], "CCSD(T)": [-10.2, -9.9, -9.8, -9.7], "range": [0.5, 0.3, 0.2, 0.2]}, "ωB97M-V_log10_chance_per_collision": [-0.1, -0.1, -0.1, -0.1], "ωB97M-V_limited_at_300_°C_by": "the reactants' meeting, so this is only a ceiling, and the need to line up can make the real rate far lower"}, "doubts": ["Some of these results are doubtful; see the notes after them."], "notes_on_the_results": {"doubts": ["TiI4 didn't converge in PW6B95-D3(BJ).", "TiClI3 didn't converge in PW6B95-D3(BJ)."]}, "run_times": ["search over shapes, conformers and spins, with the learned potential OrbMol-v2, 4 runs (5 to 10 atoms): 17 to 28 s each on 4 vCPUs (AMD EPYC).", "ωB97X-D3(BJ) relaxations and vibrations, and single points in four functionals, in PySCF, 2 runs (5 atoms): 1,438 to 1,523 s each on 8 vCPUs (AMD EPYC, Intel Xeon).", "ωB97X-D3(BJ) relaxations and vibrations, and single points in four functionals, in PySCF, 2 runs (10 atoms): 141 to 277 s each on 4 vCPUs (AMD EPYC).", "search for a reaction's path, with the learned potential OrbMol-v2 (15 atoms): 257 s on 16 vCPUs (AMD EPYC).", "ωB97X-D3(BJ) single points along a path, in PySCF, 2 runs (15 atoms): 793 to 867 s each on 16 vCPUs (AMD EPYC).", "ωB97X-D3(BJ) relaxation of a complex, its vibrations, and single points in four functionals, in PySCF (15 atoms): 2,722 s on 16 vCPUs (AMD EPYC).", "CCSD(T) in a triple-zeta basis, and MP2 in that and a quadruple-zeta one, in PySCF, 2 runs (5 atoms): 1,306 to 2,501 s each on 16 vCPUs (AMD EPYC).", "CCSD(T) in a triple-zeta basis, and MP2 in that and a quadruple-zeta one, in PySCF, 2 runs (10 atoms): 167 to 258 s each on 8 vCPUs (AMD EPYC)."]}